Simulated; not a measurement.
{"series": "Adsorption of compounds of Zr on Ru(0001), with a full layer of H in fcc hollows", "what_changes": "the ligands", "about": "These values are gathered from the members' own records, and the series may have further members that aren't given here. A pair of members is compared in the methods that have both. The methods disagree on it if two put it in opposite orders, each by more than any stated margin, and it's otherwise too close to tell if one is within that margin. Signs are counted likewise. A percentage is null where the mean size is within the margin. Agreement between methods doesn't show that they're right.", "quantities": [{"quantity": "adsorption energy, in eV", "methods_and_checks": ["Plane-wave PAW DFT, with one adsorbate in a periodic slab's cell. A learned potential proposed the poses, r²SCAN+rVV10 relaxed the best, and the other functionals took its lowest structure, which they relaxed again on metals and left as it was elsewhere, so another form may be lower in them. Each value is for the lowest structure found in which the adsorbate stays whole, counted from the clean slab and the free adsorbate, and is negative for binding. A member that reacted in every start, or in effect in its lowest structure, is missing. Reactions weren't searched for and no barrier was calculated, so a member with no remark on a lower product may be only metastable too. Members can also differ in their cell, as each one's coverage shows, and unlike surfaces in their slab's thickness and in how fully they're ended."], "members": [{"member": "ZrCl4", "note": "1.0 per nm²; no bond to the surface; its class is unchecked against measurements", "r²SCAN+rVV10": -0.51, "rev-vdW-DF2": -0.41, "vdW-DF2": -0.42}, {"member": "Zr(NMe2)4", "note": "1.0 per nm²; Zr partly bonded to the surface's Ru at 3.90 Å; the search also met a lower product of a reaction, at -1.77 eV in r²SCAN+rVV10; its class is unchecked against measurements", "r²SCAN+rVV10": -1.28, "rev-vdW-DF2": -1.05, "vdW-DF2": -0.87}, {"member": "ZrCp(NMe2)3", "note": "1.0 per nm²; no bond to the surface; the search also met a lower product of a reaction, at -1.54 eV in r²SCAN+rVV10; its class is unchecked against measurements", "r²SCAN+rVV10": -1.08, "rev-vdW-DF2": -0.89, "vdW-DF2": -0.79}, {"member": "Zr(NEtMe)4", "note": "0.6 per nm²; no bond to the surface; its class is unchecked against measurements", "r²SCAN+rVV10": -1.2, "rev-vdW-DF2": -1.0, "vdW-DF2": -0.91}], "agreement": {"margin": 0.05, "all methods": {"on_each_member's_sign": {"agree": 4, "disagree": 0}, "on_each_pair's_order": {"agree": 5, "disagree": 0, "too_close_to_tell": 1}}, "rev-vdW-DF2 against r²SCAN+rVV10": {"on_each_member's_sign": {"agree": 4, "disagree": 0}, "on_each_pair's_order": {"agree": 5, "disagree": 0, "too_close_to_tell": 1}, "mean_difference": 0.18, "mean_absolute_difference_as_percent_of_the_mean_size": 17.7, "mean_absolute_difference_in_changes_between_members_as_percent_of_their_mean_size": 16.5}, "vdW-DF2 against r²SCAN+rVV10": {"on_each_member's_sign": {"agree": 4, "disagree": 0}, "on_each_pair's_order": {"agree": 5, "disagree": 0, "too_close_to_tell": 1}, "mean_difference": 0.27, "mean_absolute_difference_as_percent_of_the_mean_size": 26.5, "mean_absolute_difference_in_changes_between_members_as_percent_of_their_mean_size": 39.5}}}]}